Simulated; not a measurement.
{"formula": "HfMn4Ge6", "space_group": "Fmm2", "property": "plasma frequency and Fermi velocity", "method": {"name": "r²SCAN", "program": "The DFT code and BoltzTraP2 26.3.1", "known_error": "In our tests on 28 metals, its plasma frequencies missed the measured ones by 13% in the median and were mostly too high, most of all in the magnets Fe and FeSn, at 1.7 and 2.6 times the measured."}, "notes": ["BoltzTraP2 interpolated the bands from 1815 irreducible k-points. The sums over the Fermi surface are at 300 K, without spin–orbit coupling. The plasma frequency is Drude's, unscreened. All electrons are taken to have one mean free path λ, which isn't calculated. Correlations that make electrons heavier are left out.", "These are the figures of the magnetic order that is given, and can change much with that order.", "The remaining notes are on the crystal's structure and ground state.", "r²SCAN can give a metal moments that are too large, or that the real one lacks, and can choose the wrong order."], "structure": {"cell": {"a": 8.861, "b": 8.932, "c": 8.819}, "sites": [["Hf", "4a", 0, 0, 0], ["Mn", "8c", 0, 0.1716, 0.451], ["Mn", "8d", 0.1702, 0, 0.5962], ["Ge", "8b", 0.25, 0.25, 0.0144], ["Ge", "8c", 0, 0.1846, 0.7281], ["Ge", "8d", 0.1688, 0, 0.3051]], "relaxed_in": "r²SCAN", "starting_structure": "a guess, made by putting other elements into a known structure and scaling its cell"}, "values": {"plasma_frequency_eV": 1.59, "rms_fermi_velocity_1e5_m_per_s": 1.65, "resistivity_times_mean_free_path_1e-16_ohm_m2": 35.8, "lowest_plasma_frequency_eV": 1.46, "highest_plasma_frequency_eV": 1.76, "resistivity_times_mean_free_path_along_best_axis_1e-16_ohm_m2": 32.2, "resistivity_times_mean_free_path_along_worst_axis_1e-16_ohm_m2": 40.4}, "ground_state": {"method": "r²SCAN", "program": "dft", "energy_above_hull_meV_per_atom": 260, "magnetic_order": "antiferromagnetic"}, "notes_on_the_results": {"notes": ["The plasma frequency is 1.76 eV along a, 1.52 along c and 1.46 along b, with a root mean square of 1.59. On their own k-mesh, these sums have 0.56 states per eV and atom at the Fermi level.", "The resistivity times λ is 32.2 × 10⁻¹⁶ Ω m² along a, 35.6 along c and 40.4 along b, with a harmonic mean of 35.8.", "The remaining notes are on the crystal's structure and ground state.", "The crystal's relaxation began in space group I-42m with 11 atoms in the primitive cell, and didn't keep that symmetry."]}, "run_times": {"this_property": ["r²SCAN single point with band energies, 13 runs (22 atoms, 256 k-points, spin-polarised): from 1.7 min (bands at 50 k-points) to 12 min (bands at 453 k-points) on 16 vCPUs (Intel Xeon), summing to 90 min.", "BoltzTraP2, band interpolation and Boltzmann transport, 5 runs (22 atoms, 14 bands): from 3 s (50 irreducible k-points) to 18 s (1,815 irreducible k-points) on 4 vCPUs (AMD EPYC), summing to 33 s.", "Together these used 24 vCPU-hours."]}}